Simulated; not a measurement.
{"series": "Rh clusters on Ru(0001)", "what_changes": "the number of atoms", "about": "These values are gathered from the members' own records, and the series may have further members that aren't given here. A pair of members is compared in the methods that have both. The methods disagree on it if two put it in opposite orders, each by more than any stated margin, and it's otherwise too close to tell if one is within that margin. Signs are counted likewise. A percentage is null where the mean size is within the margin. Agreement between methods doesn't show that they're right.", "quantities": [{"quantity": "heaped less flat, for the whole cluster (positive if flat is lower), in eV", "methods_and_checks": ["Slab DFT in our DFT code, on the lowest flat and heaped clusters that a search with learned potentials and DFT found. Each semilocal method relaxed those, and any hybrid's or VASP's values are single points. A positive binding is a gain. One that breaks or much stretches a bond of the slab counts as reacted, and is used only where no other was found, or where most clusters react. A cluster is heaped if an atom sits on top of others, or stands over 1.2 Å above one and clearly further from the slab, so an upright one counts. Any other is called flat, and can be tilted, puckered or even three-dimensional. Either may be a saddle. This method missed our own marks against measurements. In r²SCAN+rVV10, dimers' binding on metals had a median error of 47% (0.09 eV; always guessing the measured median gives 34%), too strong in 6 of 14, with the right sign in 10 of 11 changes over 0.1 eV. Lone atoms' binding, nearly all on metals, had a median error of 26% (0.53 eV; always guessing the measured median gives 15%), too strong in 21 of 26, with the right sign in 48 of 62 changes over 0.1 eV. Whether the flat cluster of six is the lower gave the observed wetting in 50 of 59 pairs, and wrongly said 'wets' in 9 and 'does not wet' in 0, while guessing that metals alone are wetted gets 50. No nitride, silica or passivated face was among these. The search can miss a form's lowest cluster, and the slab, its mesh or a sheet's cell can be too small. A search of twice the effort from another seed, on 25 random pairs whose surface mostly stays intact, ended over 0.1 eV lower for 8 of 129 structures and as much higher for 1 (by at most 1.2 eV, or 11% of that one's binding against free atoms). It found 6 forms that the first hadn't, and missed 3. With a denser mesh (and a metal one layer thicker) or a wider sheet, the binding per atom of 12 clusters of four against free atoms moved by at most 0.09 eV (2%). Heaped less flat moved by at most 0.11 eV (10% of its mean size), but for one case whose new search missed the lowest heap, by 2.0 eV."], "members": [{"member": "2 atoms", "r²SCAN+rVV10": 3.05, "RPBE": 2.64}, {"member": "3 atoms", "r²SCAN+rVV10": 2.39, "RPBE": 1.96}, {"member": "4 atoms", "note": "Its own record lists doubts.", "r²SCAN+rVV10": 1.55, "RPBE": 1.24, "PBEsol": 1.54}, {"member": "5 atoms", "note": "Its own record lists doubts.", "r²SCAN+rVV10": 1.63, "RPBE": 1.28, "PBEsol": 1.57}, {"member": "6 atoms", "note": "Its own record lists doubts.", "r²SCAN+rVV10": 1.71, "RPBE": 1.38, "PBEsol": 1.66}], "agreement": {"margin": 0.05, "all methods": {"on_each_member's_sign": {"agree": 5, "disagree": 0}, "on_each_pair's_order": {"agree": 9, "disagree": 0, "too_close_to_tell": 1}}, "RPBE against r²SCAN+rVV10": {"on_each_member's_sign": {"agree": 5, "disagree": 0}, "on_each_pair's_order": {"agree": 9, "disagree": 0, "too_close_to_tell": 1}, "mean_difference": -0.366, "mean_absolute_difference_as_percent_of_the_mean_size": 17.7, "mean_absolute_difference_in_changes_between_members_as_percent_of_their_mean_size": 8.5}, "PBEsol against r²SCAN+rVV10": {"on_each_member's_sign": {"agree": 3, "disagree": 0}, "on_each_pair's_order": {"agree": 2, "disagree": 0, "too_close_to_tell": 1}, "mean_difference": -0.04, "mean_absolute_difference_as_percent_of_the_mean_size": 2.5, "mean_absolute_difference_in_changes_between_members_as_percent_of_their_mean_size": 31.2}}}, {"quantity": "binding of the last atom, against a lone adatom, in eV", "methods_and_checks": ["Slab DFT in our DFT code, on the lowest flat and heaped clusters that a search with learned potentials and DFT found. Each semilocal method relaxed those, and any hybrid's or VASP's values are single points. A positive binding is a gain. One that breaks or much stretches a bond of the slab counts as reacted, and is used only where no other was found, or where most clusters react. A cluster is heaped if an atom sits on top of others, or stands over 1.2 Å above one and clearly further from the slab, so an upright one counts. Any other is called flat, and can be tilted, puckered or even three-dimensional. Either may be a saddle. This method missed our own marks against measurements. In r²SCAN+rVV10, dimers' binding on metals had a median error of 47% (0.09 eV; always guessing the measured median gives 34%), too strong in 6 of 14, with the right sign in 10 of 11 changes over 0.1 eV. Lone atoms' binding, nearly all on metals, had a median error of 26% (0.53 eV; always guessing the measured median gives 15%), too strong in 21 of 26, with the right sign in 48 of 62 changes over 0.1 eV. Whether the flat cluster of six is the lower gave the observed wetting in 50 of 59 pairs, and wrongly said 'wets' in 9 and 'does not wet' in 0, while guessing that metals alone are wetted gets 50. No nitride, silica or passivated face was among these. The search can miss a form's lowest cluster, and the slab, its mesh or a sheet's cell can be too small. A search of twice the effort from another seed, on 25 random pairs whose surface mostly stays intact, ended over 0.1 eV lower for 8 of 129 structures and as much higher for 1 (by at most 1.2 eV, or 11% of that one's binding against free atoms). It found 6 forms that the first hadn't, and missed 3. With a denser mesh (and a metal one layer thicker) or a wider sheet, the binding per atom of 12 clusters of four against free atoms moved by at most 0.09 eV (2%). Heaped less flat moved by at most 0.11 eV (10% of its mean size), but for one case whose new search missed the lowest heap, by 2.0 eV."], "members": [{"member": "2 atoms", "r²SCAN+rVV10": 0.29, "RPBE": 0.23, "PBEsol": 0.35}, {"member": "3 atoms", "r²SCAN+rVV10": 0.59, "RPBE": 0.42, "PBEsol": 0.63}, {"member": "4 atoms", "note": "Its own record lists doubts.", "r²SCAN+rVV10": 0.49, "RPBE": 0.4, "PBEsol": 0.62}, {"member": "5 atoms", "note": "Its own record lists doubts.", "r²SCAN+rVV10": 0.79, "RPBE": 0.59, "PBEsol": 0.82}, {"member": "6 atoms", "note": "Its own record lists doubts.", "r²SCAN+rVV10": 0.91, "RPBE": 0.71, "PBEsol": 0.95}], "agreement": {"margin": 0.05, "all methods": {"on_each_member's_sign": {"agree": 5, "disagree": 0}, "on_each_pair's_order": {"agree": 9, "disagree": 0, "too_close_to_tell": 1}}, "RPBE against r²SCAN+rVV10": {"on_each_member's_sign": {"agree": 5, "disagree": 0}, "on_each_pair's_order": {"agree": 9, "disagree": 0, "too_close_to_tell": 1}, "mean_difference": -0.144, "mean_absolute_difference_as_percent_of_the_mean_size": 23.5, "mean_absolute_difference_in_changes_between_members_as_percent_of_their_mean_size": 25.3}, "PBEsol against r²SCAN+rVV10": {"on_each_member's_sign": {"agree": 5, "disagree": 0}, "on_each_pair's_order": {"agree": 9, "disagree": 0, "too_close_to_tell": 1}, "mean_difference": 0.06, "mean_absolute_difference_as_percent_of_the_mean_size": 9.8, "mean_absolute_difference_in_changes_between_members_as_percent_of_their_mean_size": 14.3}}}, {"quantity": "energy per atom over the bulk metal, in eV", "methods_and_checks": ["Slab DFT in our DFT code, on the lowest flat and heaped clusters that a search with learned potentials and DFT found. Each semilocal method relaxed those, and any hybrid's or VASP's values are single points. A positive binding is a gain. One that breaks or much stretches a bond of the slab counts as reacted, and is used only where no other was found, or where most clusters react. A cluster is heaped if an atom sits on top of others, or stands over 1.2 Å above one and clearly further from the slab, so an upright one counts. Any other is called flat, and can be tilted, puckered or even three-dimensional. Either may be a saddle. This method missed our own marks against measurements. In r²SCAN+rVV10, dimers' binding on metals had a median error of 47% (0.09 eV; always guessing the measured median gives 34%), too strong in 6 of 14, with the right sign in 10 of 11 changes over 0.1 eV. Lone atoms' binding, nearly all on metals, had a median error of 26% (0.53 eV; always guessing the measured median gives 15%), too strong in 21 of 26, with the right sign in 48 of 62 changes over 0.1 eV. Whether the flat cluster of six is the lower gave the observed wetting in 50 of 59 pairs, and wrongly said 'wets' in 9 and 'does not wet' in 0, while guessing that metals alone are wetted gets 50. No nitride, silica or passivated face was among these. The search can miss a form's lowest cluster, and the slab, its mesh or a sheet's cell can be too small. A search of twice the effort from another seed, on 25 random pairs whose surface mostly stays intact, ended over 0.1 eV lower for 8 of 129 structures and as much higher for 1 (by at most 1.2 eV, or 11% of that one's binding against free atoms). It found 6 forms that the first hadn't, and missed 3. With a denser mesh (and a metal one layer thicker) or a wider sheet, the binding per atom of 12 clusters of four against free atoms moved by at most 0.09 eV (2%). Heaped less flat moved by at most 0.11 eV (10% of its mean size), but for one case whose new search missed the lowest heap, by 2.0 eV."], "members": [{"member": "2 atoms", "r²SCAN+rVV10": 0.73, "RPBE": 0.5, "PBEsol": 0.78}, {"member": "3 atoms", "r²SCAN+rVV10": 0.59, "RPBE": 0.4, "PBEsol": 0.63}, {"member": "4 atoms", "note": "Its own record lists doubts.", "r²SCAN+rVV10": 0.54, "RPBE": 0.35, "PBEsol": 0.56}, {"member": "5 atoms", "note": "Its own record lists doubts.", "r²SCAN+rVV10": 0.45, "RPBE": 0.29, "PBEsol": 0.48}, {"member": "6 atoms", "note": "Its own record lists doubts.", "r²SCAN+rVV10": 0.37, "RPBE": 0.22, "PBEsol": 0.4}], "agreement": {"margin": 0.04, "all methods": {"on_each_member's_sign": {"agree": 5, "disagree": 0}, "on_each_pair's_order": {"agree": 10, "disagree": 0}}, "RPBE against r²SCAN+rVV10": {"on_each_member's_sign": {"agree": 5, "disagree": 0}, "on_each_pair's_order": {"agree": 10, "disagree": 0}, "mean_difference": -0.184, "mean_absolute_difference_as_percent_of_the_mean_size": 34.3, "mean_absolute_difference_in_changes_between_members_as_percent_of_their_mean_size": 22.1}, "PBEsol against r²SCAN+rVV10": {"on_each_member's_sign": {"agree": 5, "disagree": 0}, "on_each_pair's_order": {"agree": 10, "disagree": 0}, "mean_difference": 0.034, "mean_absolute_difference_as_percent_of_the_mean_size": 6.3, "mean_absolute_difference_in_changes_between_members_as_percent_of_their_mean_size": 8.1}}}]}